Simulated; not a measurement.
{"formula": "Ra4CaS5", "space_group": "R-3m", "property": "orbital make-up of the electronic states", "method": {"name": "r²SCAN+rVV10, with Löwdin's projections of the states", "program": "our DFT code", "known_error": "In our tests on 61 crystals, our DFT code and VASP agreed within 0.05 eV on a centre and 1 point on a share nine times in ten, but another choice of orbitals often changes a share by 10 to 60% of itself, and typically moves a centre by 0.1 eV, or by 0.3 for an early metal's d and 0.7 for a metal's p."}, "notes": ["Our DFT code projects the states on free atoms' orbitals, made orthogonal by Löwdin's method, and our own script averages over energy, so counts and shares are approximate.", "A shell's centre is the mean energy of the middle 80% of its filled states, over all its element's atoms, and its marks are the means around their 10% and 90% points. Its count includes its share of the bonds, so a formally empty shell has one too.", "Energies are from the valence-band top, and states are counted down to −17 eV. A shell may have gaps between its marks, so its centre is a mean and needn't be a level. Weight in a distant band can pull a mark far out, and the centre too.", "The shares of the highest filled and the lowest empty state are means over any states that are degenerate with them. Those within 0.3 eV can differ, since a flatter band nearby can outweigh that state.", "The rest of the states lies in shells that aren't named, such as most elements' outer s, or in no orbital, as between the atoms. Most metals' empty p shells aren't projected on, so their neighbours' counts and shares take in part of that weight.", "The empty d shells of Ra and Ca are projected on for the shares, and not for the counts.", "The d shells of Ra and Ca are wide enough to take in part of the neighbours' states, so their weight in the filled states can be too high.", "The values leave out spin–orbit coupling.", "The remaining notes are on the crystal's structure and ground state.", "Nearly all the compounds of Ra from which the hull is built are copies of like elements' compounds, so a missing competing phase is likelier than usual.", "The gap in r²SCAN+rVV10 is typically 20 to 30% too narrow, by our tests."], "structure": {"cell": {"a": 4.517, "c": 55.854}, "sites": [["Ra", "6c", 0, 0, 0.2017], ["Ra", "6c", 0, 0, 0.3949], ["Ca", "3a", 0, 0, 0], ["S", "3b", 0, 0, 0.5], ["S", "6c", 0, 0, 0.0966], ["S", "6c", 0, 0, 0.3068]], "relaxed_in": "r²SCAN+rVV10", "starting_structure": "a guess, made by putting other elements into another crystal's structure, with its cell estimated from like compounds, by learned potentials and a fit to DFT's volumes"}, "values": {"filled_shells": {"S 3p": {"electrons_per_atom": 5.5, "centre_eV": -0.82, "lower_mark_eV": -1.7, "upper_mark_eV": -0.3}}, "shares_within_0.3_eV_of_the_valence_band_top_percent": {"S 3p": 87, "Ra 6d": 6, "Ca 3d": 2, "the rest": 5}, "shares_within_0.3_eV_of_the_conduction_band_bottom_percent": {"Ra 6d": 88, "Ca 3d": 7, "S 3p": 3, "the rest": 2}, "shares_of_the_highest_filled_state_percent": {"S 3p": 94, "Ra 6d": 1, "the rest": 5}, "shares_of_the_lowest_empty_state_percent": {"Ra 6d": 89, "Ca 3d": 9, "S 3p": 1, "the rest": 2}}, "ground_state": {"method": "r²SCAN+rVV10", "program": "our DFT code", "energy_above_hull_meV_per_atom": 51, "magnetic_order": "none"}, "run_times": {"this_property": ["Our DFT code, r²SCAN+rVV10 single point with density of states, 2 runs (10 atoms, 7×7×7 k-mesh, 14×14×14 k-mesh for the density of states): 86 to 93 s each on 16 vCPUs (Intel Xeon).", "Of these, the runs added for the analysis of the shells (methods run: r²SCAN+rVV10) used 23 vCPU-minutes.", "Of these, the runs added for the analysis of the band edges (methods run: r²SCAN+rVV10) used 25 vCPU-minutes.", "A calculation may also rest on runs that weren't added for it."]}}